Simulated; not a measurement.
{"property": "nucleation of a metal on a surface: a small cluster, flat against heaped", "metal": "In", "atoms": 5, "substrate": "Al(111)", "series": ["In clusters on Al(111), by the number of atoms", "Clusters of 5 atoms on Al(111), by the metal", "Clusters of 5 In atoms, by the substrate"], "slab": "The slab was cut from the bulk crystal, and its lowest 32 atoms are held. Its cell has 64 atoms.", "method": "Plane-wave PAW DFT, with a dipole correction, a 3×3 k-mesh and 0.15 eV of Gaussian smearing, from which the energies are extrapolated to none. r²SCAN+rVV10 (cutoff 450 eV) chose the structures. RPBE (420 eV) and PBEsol (420 eV) relaxed those again wherever they give a value, with no wider search. Each of these has its own lattice constant. In the DFT code each final energy had a search for lower electronic states with collinear spins, which doesn't try every magnetic order. There is no spin–orbit, zero-point or thermal term, and no vibrations were calculated. The free atom is in each method's lowest state, which needn't be the real atom's.", "search": "The learned potentials PET-MAD-S v1.6.0 and PET-OMat-S v1.0.0 (with D3) relaxed 200 random, grown and altered starts, and any that split or came within 4.3 Å of its periodic image was dropped. r²SCAN+rVV10 at 450 eV on a 2×2 k-mesh shifted off Γ began to relax 19 of their low structures, and went on with 6, of which 3 had the full settings. A potential also chose some of the relaxations' steps, but every structure here ends on DFT's own forces (at most 0.06 eV/Å, or 0.08 in the other relaxed methods).", "definitions": "A cluster is heaped if an atom sits on top of others, or stands over 1.2 Å above one and clearly further from the slab, so an upright one counts. Any other is called flat, and can be tilted, puckered or even three-dimensional. Either may be a saddle. One under which a bond of the slab has parted counts apart, as reacted. Reactions, alloying and defects weren't searched for. But for their difference, the energies are of the lower of flat and heaped, and a positive binding is a gain.", "known_errors": "This method missed our own marks against measurements. In r²SCAN+rVV10, dimers' binding on metals had a median error of 47% (0.09 eV; always guessing the measured median gives 34%), too strong in 6 of 14, with the right sign in 10 of 11 changes over 0.1 eV. Lone atoms' binding, nearly all on metals, had a median error of 26% (0.53 eV; always guessing the measured median gives 15%), too strong in 21 of 26, with the right sign in 48 of 62 changes over 0.1 eV. Whether the flat cluster of six is the lower gave the observed wetting in 50 of 59 pairs, and wrongly said 'wets' in 9 and 'does not wet' in 0, while guessing that metals alone are wetted gets 50. No nitride, silica or passivated face was among these. A search of twice the effort from another seed, on 25 random pairs of this sort, ended over 0.1 eV lower for 8 of 129 structures and as much higher for 1 (by at most 1.2 eV, or 11% of that one's binding against free atoms). It found 6 forms that the first hadn't, and missed 3. With a denser mesh (and a metal one layer thicker) or a wider sheet, the binding per atom of 12 clusters of four against free atoms moved by at most 0.09 eV (2%). Heaped less flat moved by at most 0.11 eV (10% of its mean size), but for one case whose new search missed the lowest heap, by 2.0 eV.", "doubts": ["Some of these results are doubtful; see the notes after them."], "energies_eV": {"heaped less flat, for the whole cluster (positive if flat is lower)": {"r²SCAN+rVV10": 0.42, "RPBE": 0.36, "PBEsol": 0.43}, "binding per atom, against lone adatoms": {"r²SCAN+rVV10": 0.23, "RPBE": 0.12, "PBEsol": 0.23}, "binding of the last atom, against a lone adatom": {"r²SCAN+rVV10": 0.28, "RPBE": 0.15, "PBEsol": 0.3}, "binding per atom, against free atoms": {"r²SCAN+rVV10": 2.64, "RPBE": 2.04, "PBEsol": 2.74}, "binding against two clusters, of 3 and 2 atoms": {"r²SCAN+rVV10": 0.45, "RPBE": 0.23, "PBEsol": 0.45}}, "agreement_on_the_sign": {"heaped less flat, for the whole cluster (positive if flat is lower)": "all 3 methods agree", "binding per atom, against lone adatoms": "all 3 methods agree"}, "structures_in_r²SCAN+rVV10": {"surface_cell_ang": [[11.28, 0.0], [5.64, 9.77]], "flat": {"shape": "planar", "raised_atoms": 0, "distances_between_neighbours_ang": [3.06, 3.1, 3.1, 3.13, 3.13, 3.25, 3.25], "each_atom's_nearest_in_the_slab_ang": ["Al 2.89, Al 3.06, Al 3.06", "Al 2.88, Al 3.02, Al 3.07", "Al 2.88, Al 3.01, Al 3.07", "Al 2.92, Al 2.95, Al 3.14", "Al 2.93, Al 2.95, Al 3.14"], "heights_over_the_clean_slab's_highest_atom_but_H_ang": [2.5, 2.48, 2.48, 2.49, 2.49], "largest_move_of_a_slab_atom_but_H_ang": 0.07, "atoms'_Hirshfeld_moments_muB": [0.0, 0.0, 0.0, 0.0, 0.0], "moment_of_the_cell_muB": 0.0, "work_function_eV": 4.17, "binding_within_the_cluster_lifted_off_and_frozen_eV": 6.69, "binding_of_that_frozen_cluster_to_the_slab_eV": 6.52, "distance_to_its_periodic_image_ang": 5.1, "atoms_from_its_middle_ang": ["In 1.05 -0.60 0.01", "In -0.67 2.16 -0.01", "In -2.20 -0.50 -0.01", "In 2.46 2.15 0.00", "In -0.63 -3.21 0.00"], "nearest_slab_atoms_ang": ["Al -3.45 -1.30 -2.48", "Al -0.60 3.64 -2.48", "Al 2.28 -1.31 -2.50", "Al 2.22 3.64 -2.51", "Al -2.04 -3.74 -2.51", "Al 0.85 -3.77 -2.49", "Al 3.69 1.15 -2.49", "Al -2.03 1.17 -2.51", "Al 0.83 1.15 -2.49", "Al -0.58 -1.29 -2.49"]}, "heaped": {"shape": "three-dimensional", "raised_atoms": 1, "distances_between_neighbours_ang": [3.14, 3.14, 3.14, 3.14, 3.15, 3.16, 3.16, 3.17], "each_atom's_nearest_in_the_slab_ang": ["Al 2.81, Al 2.95, Al 2.99", "Al 4.94", "Al 2.81, Al 2.96, Al 2.99", "Al 2.82, Al 2.95, Al 3.00", "Al 2.82, Al 2.95, Al 3.00"], "heights_over_the_clean_slab's_highest_atom_but_H_ang": [2.37, 4.6, 2.36, 2.36, 2.36], "largest_move_of_a_slab_atom_but_H_ang": 0.13, "atoms'_Hirshfeld_moments_muB": [0.0, 0.0, 0.0, 0.0, 0.0], "moment_of_the_cell_muB": 0.0, "work_function_eV": 4.08, "binding_within_the_cluster_lifted_off_and_frozen_eV": 6.77, "binding_of_that_frozen_cluster_to_the_slab_eV": 6.02, "distance_to_its_periodic_image_ang": 7.1, "atoms_from_its_middle_ang": ["In -2.14 -0.59 -0.44", "In -0.01 0.01 1.79", "In -0.57 2.15 -0.45", "In 2.15 0.59 -0.45", "In 0.58 -2.16 -0.45"], "nearest_slab_atoms_ang": ["Al -0.70 3.73 -2.76", "Al -3.58 -1.26 -2.76", "Al 3.60 1.25 -2.77", "Al 0.72 -3.74 -2.77", "Al 0.72 1.24 -2.94", "Al -0.71 -1.25 -2.94", "Al -2.14 1.23 -2.82", "Al 2.15 -1.24 -2.83"]}}, "lone_adatom": {"binding_against_the_free_atom_eV": {"r²SCAN+rVV10": 2.41, "RPBE": 1.91, "PBEsol": 2.51}, "in_r²SCAN+rVV10": {"each_atom's_nearest_in_the_slab_ang": ["Al 2.88, Al 2.88, Al 2.89"], "heights_over_the_clean_slab's_highest_atom_but_H_ang": [2.28], "largest_move_of_a_slab_atom_but_H_ang": 0.09, "atoms'_Hirshfeld_moments_muB": [0.0], "moment_of_the_cell_muB": 0.0, "work_function_eV": 4.09}}, "free_atom's_unpaired_electrons": {"r²SCAN+rVV10": 1.0, "RPBE": 1.0, "PBEsol": 1.0}, "clean_slab_in_r²SCAN+rVV10": {"work_function_eV": 4.14}, "other_runs": "Those of the lone adatom, the clean slab and the other references are in this pair's record of two atoms, and each smaller cluster's in its own.", "notes_on_the_results": {"doubts": ["With 4 In a learned potential gave a lower structure that came too near its periodic image, such as an endless chain, so a larger cell may hold a lower and longer shape."]}, "run_times": ["search for a cluster's structures on the learned potential PET-MAD-S v1.6.0 (69 atoms): 413 s on 8 vCPUs (AMD EPYC).", "search for a cluster's structures on the learned potential PET-OMat-S v1.0.0 (69 atoms): 125 s on 8 vCPUs (Intel Xeon).", "r²SCAN+rVV10 points of a first look at a cluster (first steps chosen on PET-MAD-S v1.6.0, corrected to them), in the DFT code, 11 runs (69 atoms): 39 to 107 s each on 8 vCPUs (AMD EPYC, AMD EPYC 9755, Intel Xeon).", "r²SCAN+rVV10 points of a first look at a cluster (first steps chosen on PET-OMat-S v1.0.0, corrected to them), in the DFT code, 8 runs (69 atoms): 34 to 147 s each on 8 vCPUs (AMD EPYC, AMD EPYC 9755, Intel Xeon).", "r²SCAN+rVV10 points that relax a cluster, with the search for lower states (first steps chosen on PET-OMat-S v1.0.0, corrected to them), in the DFT code, 2 runs (69 atoms): 186 to 273 s each on 16 vCPUs (Intel Xeon).", "r²SCAN+rVV10 points that relax a cluster, with the search for lower states (first steps chosen on PET-MAD-S v1.6.0, corrected to them), in the DFT code (69 atoms): 159 s on 16 vCPUs (AMD EPYC).", "RPBE points that relax a cluster, with the search for lower states (first steps chosen on PET-OMat-S v1.0.0, corrected to them), in the DFT code (69 atoms): 99 s on 16 vCPUs (AMD EPYC).", "PBEsol points that relax a cluster, with the search for lower states (first steps chosen on PET-OMat-S v1.0.0, corrected to them), in the DFT code (69 atoms): 121 s on 16 vCPUs (Intel Xeon).", "r²SCAN+rVV10 single points of a cluster lifted off its slab, with the search for lower states, in the DFT code, 2 runs (5 atoms): 201 to 865 s each on 8 vCPUs (Intel Xeon).", "RPBE points that relax a cluster, with the search for lower states (first steps chosen on PET-MAD-S v1.6.0, corrected to them), in the DFT code (69 atoms): 150 s on 16 vCPUs (Intel Xeon).", "PBEsol points that relax a cluster, with the search for lower states (first steps chosen on PET-MAD-S v1.6.0, corrected to them), in the DFT code (69 atoms): 225 s on 16 vCPUs (Intel Xeon)."]}